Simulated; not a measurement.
{"solid": "RhZn", "about": "A crystal that was tested as a rival to conductors in their atomic layer deposition. It may be unstable, or no solid at these temperatures. It was relaxed from a database's structure, with no shaking. No other forms were searched, so this needn't be the lowest or the usual one.", "method": "Plane-wave PAW DFT, with no Hubbard U or spin–orbit coupling. rev-vdW-DF2 made the structures, and the other functionals are single points on those. Each energy had a search for lower electronic states, and is extrapolated to no smearing. optB88-vdW is close kin to rev-vdW-DF2, so their agreement shows little, and RPBE has no dispersion, which leaves layered and molecular crystals strained or unbound. Every functional's thermal terms come from rev-vdW-DF2's harmonic phonons (by phonopy), at a fixed volume, with no electronic, magnetic or configurational entropy. Melting, sublimation and other changes of phase are ignored.", "lab_check": "This sort of solid hasn't been checked against measurements here.", "formation_in_eV_an_atom": {"from": "solid Rh and solid Zn", "static_energy": {"rev-vdW-DF2": -0.37, "r²SCAN+rVV10": -0.433, "optB88-vdW": -0.379, "RPBE": -0.364}, "agreement_on_that": "The methods agree on the sign, and range over 0.07 eV an atom, or 18% of their mean.", "enthalpy_at_298_K": {"rev-vdW-DF2": -0.369, "r²SCAN+rVV10": -0.432, "optB88-vdW": -0.378, "RPBE": -0.363}, "free_energy_at_200_°C": {"rev-vdW-DF2": -0.351, "r²SCAN+rVV10": -0.415, "optB88-vdW": -0.36, "RPBE": -0.345}, "free_energy_at_300_°C": {"rev-vdW-DF2": -0.347, "r²SCAN+rVV10": -0.411, "optB88-vdW": -0.356, "RPBE": -0.342}, "free_energy_at_400_°C": {"rev-vdW-DF2": -0.343, "r²SCAN+rVV10": -0.407, "optB88-vdW": -0.352, "RPBE": -0.338}}, "in_rev-vdW-DF2": {"space_group": "Pm-3m (221)", "volume_in_Å³_an_atom": 13.54, "shortest_distances_in_Å": {"Rh–Rh": 3.003, "Rh–Zn": 2.601, "Zn–Zn": 3.003}, "structure": {"cell": {"a_Å": 3.003, "b_Å": 3.003, "c_Å": 3.003, "alpha": 90.0, "beta": 90.0, "gamma": 90.0}, "fractional_positions": "Zn 0.5000 0.5000 0.5000; Rh 0.0000 0.0000 0.0000"}, "phonons": {"atoms_in_the_supercell": 32, "highest_in_cm⁻¹_with_no_LO–TO_splitting": 247, "zero_point_energy_in_eV_an_atom": 0.03, "entropy_at_298_K_in_J/K_a_mole_of_formula_units": 67.0}}, "run_times": ["rev-vdW-DF2 relaxation of a crystal (2 atoms): 5 s on 16 vCPUs (AMD EPYC).", "rev-vdW-DF2 single point, with a search for lower electronic states (2 atoms): 9 s on 16 vCPUs (AMD EPYC).", "r²SCAN+rVV10 single point, with a search for lower electronic states (2 atoms): 9 s on 16 vCPUs (AMD EPYC).", "optB88-vdW single point, with a search for lower electronic states (2 atoms): 6 s on 16 vCPUs (AMD EPYC).", "RPBE single point, with a search for lower electronic states (2 atoms): 7 s on 16 vCPUs (AMD EPYC).", "rev-vdW-DF2 forces for phonopy's finite displacements, in the DFT code (32 atoms): 31 s on 16 vCPUs (AMD EPYC)."]}